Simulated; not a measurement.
{"material": "amorphous Ge₃₇S₆₃", "family": "chalcogenide glasses", "design": {"Ge": 37, "As": 0, "Sb": 0, "Si": 0, "Ga": 0, "chalcogens": {"S": 100}}, "nominal_atomic_percent": {"Ge": 37, "S": 63.0}, "method": "One small cell of this glass, which a learned potential quenched from the melt. r²SCAN-D3 in the DFT code relaxed the atoms without spin, in a cell whose volume the potential had set, and HSE06 was run on the result. A gap lies between a cell's highest filled and lowest empty levels at Γ. The gap without tail states leaves about four orbitals per hundred atoms out of each band. The formation energy is from the elements' crystals, with no correction. The quench is many orders of magnitude faster than any real melt's, and the glass has no hydrogen or pores, so a deposited film may be denser or lighter. This composition may crystallise or unmix when it is really melted. In tests r²SCAN-D3 lowered the potential's resting cells by 20 to 75 meV/atom, so the potential's structures are approximate.", "check_against_measurements": "None of these values has been checked against measurements.", "atoms_in_the_cell": {"Ge": 30, "S": 51}, "shows_crystalline_order": false, "formation_energy_ev_per_atom": -0.278, "r2scan_gap_ev": 1.009, "r2scan_gap_without_tail_states_ev": 2.255, "hse06_gap_ev": 1.577, "hse06_gap_without_tail_states_ev": 2.878, "relaxation": {"converged": true, "steps": 32, "energy_change_ev": -1.215, "largest_force_left_ev_per_angstrom": 0.041}, "structure_from_the_learned_potential": {"cubic_cell_side_angstrom": 13.08, "positions_angstrom": {"Ge": [[1.467, 9.884, 8.239], [1.91, 4.604, 6.092], [2.707, 12.208, 3.877], [6.99, 7.284, 8.249], [8.001, 4.875, 9.801], [0.15, 12.589, 9.285], [0.409, 3.795, 8.993], [5.741, 1.513, 0.431], [1.313, 10.85, 12.55], [7.89, 8.224, 6.055], [6.92, 8.175, 12.883], [1.012, 9.406, 2.64], [11.584, 4.509, 4.593], [7.974, 11.584, 6.691], [11.963, 3.347, 1.896], [5.867, 0.39, 4.936], [4.315, 12.488, 0.806], [10.712, 4.022, 7.828], [12.233, 8.585, 10.264], [1.284, 7.429, 12.983], [8.838, 11.725, 3.497], [7.658, 8.235, 2.675], [0.485, 10.543, 5.604], [6.991, 10.399, 9.861], [3.912, 11.084, 10.614], [3.261, 3.509, 3.624], [6.09, 4.802, 12.745], [0.339, 4.373, 12.283], [9.217, 1.312, 1.259], [6.404, 2.846, 2.419]], "S": [[5.818, 12.276, 10.052], [11.145, 5.325, 2.548], [2.657, 12.648, 12.111], [0.84, 2.634, 10.824], [8.871, 6.91, 9.463], [12.364, 2.534, 7.503], [8.557, 7.137, 0.936], [2.195, 5.709, 11.964], [10.839, 2.437, 0.207], [8.006, 9.793, 11.757], [6.587, 10.103, 5.787], [7.743, 0.804, 12.733], [2.434, 11.838, 8.819], [8.151, 4.435, 11.987], [9.025, 3.08, 8.924], [5.433, 6.794, 11.926], [0.964, 3.386, 1.189], [9.328, 9.551, 3.308], [0.028, 5.747, 5.667], [6.98, 0.488, 6.868], [12.498, 10.747, 7.631], [7.042, 6.93, 4.357], [3.518, 5.502, 4.891], [2.295, 9.395, 6.273], [2.718, 9.123, 12.608], [2.019, 2.534, 5.348], [0.648, 12.535, 4.672], [6.022, 4.998, 1.893], [1.369, 8.155, 9.554], [2.926, 0.593, 2.239], [5.937, 9.153, 1.592], [12.74, 10.968, 11.027], [11.887, 5.377, 9.204], [9.799, 4.771, 5.928], [4.848, 3.066, 12.09], [11.947, 2.401, 3.931], [10.234, 12.548, 1.97], [6.096, 5.23, 8.691], [0.12, 10.981, 1.32], [1.288, 7.247, 2.113], [8.564, 2.577, 2.965], [5.595, 8.816, 9.163], [3.997, 12.525, 5.662], [2.342, 4.671, 8.285], [5.504, 2.607, 4.513], [8.803, 10.719, 8.576], [9.75, 12.163, 5.468], [6.712, 12.408, 3.124], [12.515, 9.216, 4.226], [3.08, 10.129, 3.111], [12.259, 7.815, 12.475]]}}, "structure_relaxed_by_dft": {"cubic_cell_side_angstrom": 13.08, "positions_angstrom": {"Ge": [[0.976, 10.474, 8.303], [1.979, 4.556, 5.515], [2.702, 12.142, 3.897], [7.46, 7.395, 8.386], [8.463, 4.937, 9.791], [12.98, 0.418, 9.717], [0.704, 3.74, 8.603], [5.871, 1.304, 0.356], [1.231, 11.054, 12.683], [7.49, 8.452, 6.004], [7.025, 8.147, 13.079], [1.024, 9.328, 2.646], [11.58, 4.343, 4.377], [7.692, 11.709, 6.986], [12.089, 2.963, 1.845], [5.732, 0.486, 5.041], [4.492, 12.226, 0.794], [10.983, 3.971, 7.663], [11.778, 9.378, 10.476], [1.004, 7.564, 12.79], [8.6, 11.602, 3.783], [7.486, 8.019, 2.886], [0.283, 10.622, 5.56], [6.914, 10.397, 10.101], [3.551, 11.174, 10.333], [3.451, 3.676, 3.055], [6.461, 4.706, 12.793], [0.013, 4.299, 12.089], [9.34, 0.805, 1.266], [6.685, 2.541, 2.355]], "S": [[5.672, 12.194, 10.362], [11.029, 4.918, 2.289], [2.795, 12.626, 12.159], [1.156, 2.609, 10.487], [9.374, 6.992, 9.444], [12.539, 2.408, 7.255], [8.735, 7.324, 1.199], [1.813, 5.818, 11.733], [11.24, 1.517, 0.364], [8.053, 9.753, 11.92], [6.178, 10.259, 6.188], [7.917, 0.628, 12.673], [1.912, 12.49, 8.865], [8.529, 4.487, 11.975], [9.499, 3.109, 9.075], [5.671, 6.683, 12.067], [0.983, 3.345, 0.971], [8.889, 9.271, 4.214], [0.033, 5.651, 5.302], [6.742, 0.62, 7.045], [12.087, 10.986, 7.357], [6.763, 6.84, 4.635], [3.494, 5.637, 4.366], [2.12, 9.801, 6.541], [2.509, 9.242, 12.516], [2.121, 2.592, 4.595], [0.634, 12.574, 4.602], [6.627, 4.742, 1.931], [0.788, 8.787, 9.636], [3.24, 0.452, 2.292], [5.885, 9.009, 1.756], [12.594, 11.693, 11.414], [12.267, 5.38, 8.833], [9.873, 4.572, 5.829], [5.144, 3.045, 12.133], [11.992, 2.203, 3.932], [9.916, 11.804, 2.064], [6.634, 5.321, 8.531], [0.158, 11.036, 1.508], [1.143, 7.247, 1.927], [8.755, 2.027, 2.997], [5.811, 8.642, 9.284], [3.876, 12.643, 5.744], [2.571, 4.473, 7.705], [5.707, 2.629, 4.393], [8.684, 10.931, 8.813], [9.499, 12.152, 5.7], [6.524, 12.256, 3.347], [12.521, 9.112, 4.211], [3.039, 9.975, 3.398], [11.98, 8.106, 12.398]]}}, "run_times": ["a learned potential's quench at 0.5 K/ps in LAMMPS, 4 melts to a run, 4 runs (400 atoms): 6,457 to 7,857 s each on 4 vCPUs (AMD EPYC, Intel Xeon).", "a learned potential's quench of 6 small cells in LAMMPS (81 atoms): 324 s on 4 vCPUs (AMD EPYC).", "r²SCAN-D3 relaxation, 6 runs (81 atoms): 57 to 189 s each on 16 vCPUs (AMD EPYC).", "r²SCAN-D3 single point, 6 runs (81 atoms): 6 to 14 s each on 16 vCPUs (AMD EPYC, Intel Xeon).", "HSE06 single point, 6 runs (81 atoms): 22 to 55 s each on 16 vCPUs (AMD EPYC, Intel Xeon)."]}